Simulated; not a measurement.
{"series": "Rh clusters on Ta(110)", "what_changes": "the number of atoms", "about": "These values are gathered from the members' own records, and the series may have further members that aren't given here. A pair of members is compared in the methods that have both. The methods disagree on it if two put it in opposite orders, each by more than any stated margin, and it's otherwise too close to tell if one is within that margin. Signs are counted likewise. A percentage is null where the mean size is within the margin. Agreement between methods doesn't show that they're right.", "quantities": [{"quantity": "binding of the last atom, against a lone adatom, in eV", "methods_and_checks": ["Slab DFT in our DFT code, on the lowest flat and heaped clusters that a search with learned potentials and DFT found. Each semilocal method relaxed those, and any hybrid's or VASP's values are single points. A positive binding is a gain. One that breaks or much stretches a bond of the slab counts as reacted, and is used only where no other was found, or where most clusters react. A cluster is heaped if an atom sits on top of others, or stands over 1.2 Å above one and clearly further from the slab, so an upright one counts. Any other is called flat, and can be tilted, puckered or even three-dimensional. Either may be a saddle. This method missed our own marks against measurements. In r²SCAN+rVV10, dimers' binding on metals had a median error of 47% (0.09 eV; always guessing the measured median gives 34%), too strong in 6 of 14, with the right sign in 10 of 11 changes over 0.1 eV. Lone atoms' binding, nearly all on metals, had a median error of 26% (0.53 eV; always guessing the measured median gives 15%), too strong in 21 of 26, with the right sign in 48 of 62 changes over 0.1 eV. Whether the flat cluster of six is the lower gave the observed wetting in 50 of 59 pairs, and wrongly said 'wets' in 9 and 'does not wet' in 0, while guessing that metals alone are wetted gets 50. No nitride, silica or passivated face was among these. The search can miss a form's lowest cluster, and the slab, its mesh or a sheet's cell can be too small. A search of twice the effort from another seed, on 25 random pairs whose surface mostly stays intact, ended over 0.1 eV lower for 8 of 129 structures and as much higher for 1 (by at most 1.2 eV, or 11% of that one's binding against free atoms). It found 6 forms that the first hadn't, and missed 3. With a denser mesh (and a metal one layer thicker) or a wider sheet, the binding per atom of 12 clusters of four against free atoms moved by at most 0.09 eV (2%). Heaped less flat moved by at most 0.11 eV (10% of its mean size), but for one case whose new search missed the lowest heap, by 2.0 eV."], "members": [{"member": "2 atoms", "r²SCAN+rVV10": -0.17, "RPBE": -0.2, "PBEsol": -0.11}, {"member": "3 atoms", "r²SCAN+rVV10": -0.02, "RPBE": -0.07, "PBEsol": 0.06}, {"member": "4 atoms", "r²SCAN+rVV10": -0.03, "RPBE": -0.07, "PBEsol": 0.05}, {"member": "5 atoms", "r²SCAN+rVV10": -0.06, "RPBE": -0.1, "PBEsol": 0.0}, {"member": "6 atoms", "r²SCAN+rVV10": -0.04, "RPBE": -0.09, "PBEsol": 0.02}], "agreement": {"margin": 0.05, "all methods": {"on_each_member's_sign": {"agree": 1, "disagree": 1, "too_close_to_tell": 3}, "on_each_pair's_order": {"agree": 4, "disagree": 0, "too_close_to_tell": 6}}, "RPBE against r²SCAN+rVV10": {"on_each_member's_sign": {"agree": 2, "disagree": 0, "too_close_to_tell": 3}, "on_each_pair's_order": {"agree": 4, "disagree": 0, "too_close_to_tell": 6}, "mean_difference": -0.042, "mean_absolute_difference_as_percent_of_the_mean_size": 65.6, "mean_absolute_difference_in_changes_between_members_as_percent_of_their_mean_size": 15.2}, "PBEsol against r²SCAN+rVV10": {"on_each_member's_sign": {"agree": 1, "disagree": 0, "too_close_to_tell": 4}, "on_each_pair's_order": {"agree": 4, "disagree": 0, "too_close_to_tell": 6}, "mean_difference": 0.068, "mean_absolute_difference_as_percent_of_the_mean_size": 106.3, "mean_absolute_difference_in_changes_between_members_as_percent_of_their_mean_size": 18.2}}}, {"quantity": "energy per atom over the bulk metal, in eV", "methods_and_checks": ["Slab DFT in our DFT code, on the lowest flat and heaped clusters that a search with learned potentials and DFT found. Each semilocal method relaxed those, and any hybrid's or VASP's values are single points. A positive binding is a gain. One that breaks or much stretches a bond of the slab counts as reacted, and is used only where no other was found, or where most clusters react. A cluster is heaped if an atom sits on top of others, or stands over 1.2 Å above one and clearly further from the slab, so an upright one counts. Any other is called flat, and can be tilted, puckered or even three-dimensional. Either may be a saddle. This method missed our own marks against measurements. In r²SCAN+rVV10, dimers' binding on metals had a median error of 47% (0.09 eV; always guessing the measured median gives 34%), too strong in 6 of 14, with the right sign in 10 of 11 changes over 0.1 eV. Lone atoms' binding, nearly all on metals, had a median error of 26% (0.53 eV; always guessing the measured median gives 15%), too strong in 21 of 26, with the right sign in 48 of 62 changes over 0.1 eV. Whether the flat cluster of six is the lower gave the observed wetting in 50 of 59 pairs, and wrongly said 'wets' in 9 and 'does not wet' in 0, while guessing that metals alone are wetted gets 50. No nitride, silica or passivated face was among these. The search can miss a form's lowest cluster, and the slab, its mesh or a sheet's cell can be too small. A search of twice the effort from another seed, on 25 random pairs whose surface mostly stays intact, ended over 0.1 eV lower for 8 of 129 structures and as much higher for 1 (by at most 1.2 eV, or 11% of that one's binding against free atoms). It found 6 forms that the first hadn't, and missed 3. With a denser mesh (and a metal one layer thicker) or a wider sheet, the binding per atom of 12 clusters of four against free atoms moved by at most 0.09 eV (2%). Heaped less flat moved by at most 0.11 eV (10% of its mean size), but for one case whose new search missed the lowest heap, by 2.0 eV."], "members": [{"member": "2 atoms", "r²SCAN+rVV10": -0.88, "RPBE": -1.07, "PBEsol": -0.68}, {"member": "3 atoms", "r²SCAN+rVV10": -0.91, "RPBE": -1.08, "PBEsol": -0.72}, {"member": "4 atoms", "r²SCAN+rVV10": -0.92, "RPBE": -1.08, "PBEsol": -0.73}, {"member": "5 atoms", "r²SCAN+rVV10": -0.91, "RPBE": -1.08, "PBEsol": -0.73}, {"member": "6 atoms", "r²SCAN+rVV10": -0.92, "RPBE": -1.08, "PBEsol": -0.74}], "agreement": {"margin": 0.04, "all methods": {"on_each_member's_sign": {"agree": 5, "disagree": 0}, "on_each_pair's_order": {"agree": 0, "disagree": 0, "too_close_to_tell": 10}}, "RPBE against r²SCAN+rVV10": {"on_each_member's_sign": {"agree": 5, "disagree": 0}, "on_each_pair's_order": {"agree": 0, "disagree": 0, "too_close_to_tell": 10}, "mean_difference": -0.17, "mean_absolute_difference_as_percent_of_the_mean_size": 18.7, "mean_absolute_difference_in_changes_between_members_as_percent_of_their_mean_size": null}, "PBEsol against r²SCAN+rVV10": {"on_each_member's_sign": {"agree": 5, "disagree": 0}, "on_each_pair's_order": {"agree": 0, "disagree": 0, "too_close_to_tell": 10}, "mean_difference": 0.188, "mean_absolute_difference_as_percent_of_the_mean_size": 20.7, "mean_absolute_difference_in_changes_between_members_as_percent_of_their_mean_size": null}}}, {"quantity": "heaped less flat, for the whole cluster (positive if flat is lower), in eV", "methods_and_checks": ["Slab DFT in our DFT code, on the lowest flat and heaped clusters that a search with learned potentials and DFT found. Each semilocal method relaxed those, and any hybrid's or VASP's values are single points. A positive binding is a gain. One that breaks or much stretches a bond of the slab counts as reacted, and is used only where no other was found, or where most clusters react. A cluster is heaped if an atom sits on top of others, or stands over 1.2 Å above one and clearly further from the slab, so an upright one counts. Any other is called flat, and can be tilted, puckered or even three-dimensional. Either may be a saddle. This method missed our own marks against measurements. In r²SCAN+rVV10, dimers' binding on metals had a median error of 47% (0.09 eV; always guessing the measured median gives 34%), too strong in 6 of 14, with the right sign in 10 of 11 changes over 0.1 eV. Lone atoms' binding, nearly all on metals, had a median error of 26% (0.53 eV; always guessing the measured median gives 15%), too strong in 21 of 26, with the right sign in 48 of 62 changes over 0.1 eV. Whether the flat cluster of six is the lower gave the observed wetting in 50 of 59 pairs, and wrongly said 'wets' in 9 and 'does not wet' in 0, while guessing that metals alone are wetted gets 50. No nitride, silica or passivated face was among these. The search can miss a form's lowest cluster, and the slab, its mesh or a sheet's cell can be too small. A search of twice the effort from another seed, on 25 random pairs whose surface mostly stays intact, ended over 0.1 eV lower for 8 of 129 structures and as much higher for 1 (by at most 1.2 eV, or 11% of that one's binding against free atoms). It found 6 forms that the first hadn't, and missed 3. With a denser mesh (and a metal one layer thicker) or a wider sheet, the binding per atom of 12 clusters of four against free atoms moved by at most 0.09 eV (2%). Heaped less flat moved by at most 0.11 eV (10% of its mean size), but for one case whose new search missed the lowest heap, by 2.0 eV."], "members": [{"member": "5 atoms", "r²SCAN+rVV10": 3.53, "RPBE": 3.37, "PBEsol": 3.21}, {"member": "6 atoms", "r²SCAN+rVV10": 3.45, "RPBE": 3.3, "PBEsol": 3.15}], "agreement": {"margin": 0.05, "all methods": {"on_each_member's_sign": {"agree": 2, "disagree": 0}, "on_each_pair's_order": {"agree": 1, "disagree": 0}}, "RPBE against r²SCAN+rVV10": {"on_each_member's_sign": {"agree": 2, "disagree": 0}, "on_each_pair's_order": {"agree": 1, "disagree": 0}, "mean_difference": -0.155, "mean_absolute_difference_as_percent_of_the_mean_size": 4.4, "mean_absolute_difference_in_changes_between_members_as_percent_of_their_mean_size": 12.5}, "PBEsol against r²SCAN+rVV10": {"on_each_member's_sign": {"agree": 2, "disagree": 0}, "on_each_pair's_order": {"agree": 1, "disagree": 0}, "mean_difference": -0.31, "mean_absolute_difference_as_percent_of_the_mean_size": 8.9, "mean_absolute_difference_in_changes_between_members_as_percent_of_their_mean_size": 25.0}}}]}